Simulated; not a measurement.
{"formula": "Ni6Ga8Si", "space_group": "R-3", "property": "Bader charges", "method": {"name": "r²SCAN, with Bader's analysis of the density", "program": "our DFT code", "known_error": "In our tests on over 100 crystals, our DFT code's and VASP's mean charges of an element differed by 0.01 e in the median, and by about 0.3 e at most, in perchlorates, where our DFT code's match a calculation with all the electrons."}, "notes": ["A Bader charge is not an oxidation state: in a salt it's usually smaller, and in an alloy it also counts how the atoms share the space.", "Our own script averages the atoms' charges, and gives any maximum of the density on a bond between two like atoms of a non-metal or metalloid to those atoms.", "Electrons between the atoms, as in an electride, count as an atom's unless the density has a maximum there."], "values": {"mean_charges_e": {"Ni": -0.49, "Ga": 0.32, "Si": 0.38}, "mean_basin_volumes_Å3": {"Ni": 12.7, "Ga": 14.0, "Si": 13.1}}, "structure": {"cell": {"a": 6.904, "c": 14.599}, "sites": [["Ni", "18f", -0.0007, 0.3235, 0.9531], ["Ga", "6c", 0, 0, 0.3334], ["Ga", "18f", 0.0009, 0.6646, 0.8797], ["Si", "3a", 0, 0, 0]], "relaxed_in": "r²SCAN", "starting_structure": "a guess, made by putting other elements into another crystal's structure, and relaxing or resizing it with learned potentials"}, "ground_state": {"method": "r²SCAN", "program": "our DFT code", "energy_above_hull_meV_per_atom": 0, "magnetic_order": "none"}, "run_times": {"this_property": ["Our DFT code, r²SCAN single point with Bader charges (15 atoms, 8×8×8 k-mesh): 19 s on 16 vCPUs (AMD EPYC)."]}}